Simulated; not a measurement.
{"property": "structure and energy of a dislocation's core", "host": "ZnTe", "host_structure": "zinc-blende", "dislocation": "90° Shockley partial", "burgers_vector": "1/6⟨112⟩, 2.50 Å long", "line": "⟨110⟩", "glide_plane": "{111}", "form": "Te core: glide set, unreconstructed; Zn core: another bonding, which relaxed from the start 'glide set, with the double-period reconstruction', split or spread over 7 Å", "series": "The 90° Shockley partial by host and by form, and the dislocations of ZnTe.", "cell": "A periodic cell of 288 atoms, 8.6 Å long along the line, has two straight dislocations of opposite sign, joined by a ribbon of intrinsic stacking fault. Each lies 20 Å from the nearest other, and the cell was strained to cancel its mean stress, except along the line. The two cores are chemically unlike, and can carry opposite charges, which shifts each one's electrostatic potential.", "method": "Plane-wave PAW DFT, at 0 K, with no vibrations or spin–orbit coupling. Every run has a cutoff of 330 eV (the middle of its fade, and below the program's default for many elements), with the DFT code's larger frozen core for Te, and Gaussian smearing of 0.01 eV. r²SCAN relaxed the structures, at its own lattice. The values in HSE06 and a dielectric-dependent r²SCAN hybrid (12.7% exact exchange, which is 1/ε∞ in r²SCAN) are single points on those. Each supercell's energy follows the DFT code's search for lower electronic states, magnetic ones included. Forces are under 0.005 eV/Å on a 1×1×2 k-mesh that is shifted by a quarter step. The final energies and bands are on Γ-centred meshes, of 1×1×6 in r²SCAN, and 1×1×4 in HSE06 and the dielectric-dependent r²SCAN hybrid.", "search": "Classical potentials, fitted to other crystals of this sort or to this one, relaxed 708 starts from elasticity, some after heating. DFT relaxed 3 of their low or well-known forms. The learned potential PET-MAD then relaxed 320 random leaps from the lowest, and DFT relaxed 2 of its other forms. Only neutral, stoichiometric cells of this period were tried.", "definition": "Energies are for each Å of one dislocation, as the mean of the two. The excess is over the same atoms in the perfect crystal, and depends on this cell. The core's energy is that less the array's anisotropic elastic energy and the fault's, such that a lone dipole of width d along x has 2 E_core + 2 K ln(d/b) + γd. So it depends on the choice of b as the core's radius. The excess volume is the cell's over the crystal's for the same atoms, at the crystal's length along the line. It includes the change that would cancel the relaxation's leftover stress, by linear elasticity. Forms are compared by the core's energy, with r²SCAN's elastic and fault energies in every method.", "known_errors": "This kind of calculation missed its check against measurements. Only 4 of 11 HSE06 level depths were within a factor of 1.5 (median error 61%), and those of partials in CdTe, ZnSe and GaN, which charge each other in these cells, were 680–850% too deep. r²SCAN matched 9 of 11 imaged forms, no better than guessing, missing AlN's edge and GaN's mixed core. Two spacings in CdTe were 1% and 11% too wide. Energies and bond lengths are unchecked. For the lowest forms of 12 partials and Lomer dislocations, a cell with 1.8 times the atoms changed the core's energy by 0.005 eV/Å (2%) on average, and the array's HSE06 gap by 0.05 eV (5%). Split and metallic cores can change several times as much. In 19 random cases, twice as many leaps from another seed found a lower form twice, by up to 0.015 eV/Å (4%), and once missed the first search's, by 0.07 eV/Å (12%). In 58 tests of r²SCAN, PBEsol and RPBE on small cells, these settings gave forces within 0.5% of those at 600 eV with the default cores.", "doubts": ["Some of these results are doubtful; see the notes after them."], "excess_energy_eV_per_ang": {"r²SCAN": 0.432, "HSE06": 0.446, "dielectric-dependent r²SCAN hybrid": 0.452}, "agreement": "They span 0.020 eV/Å, or 5% of their mean size.", "in_r²SCAN": {"core_energy_eV_per_ang": 0.197, "elastic_energy_eV_per_ang": 0.221, "prefactor_K_eV_per_ang": 0.11, "fault_energy_mJ_per_m2": 22, "excess_volume_ang3_per_ang": 0.8, "crystal": {"lattice_ang": {"a": 6.115}, "stiffness_GPa": {"C11": 72, "C12": 39, "C44": 34}}}, "forms": {"energy_over_r²SCAN's_lowest_form_eV_per_ang": {"Te core: glide set, unreconstructed; Zn core: another bonding, which relaxed from the start 'glide set, with the single-period reconstruction'": {"r²SCAN": 0.0, "HSE06": 0.0, "dielectric-dependent r²SCAN hybrid": 0.0}, "Te core: glide set, unreconstructed; Zn core: another bonding, which relaxed from the start 'glide set, with the double-period reconstruction', split or spread over 7 Å": {"r²SCAN": 0.003, "HSE06": 0.001, "dielectric-dependent r²SCAN hybrid": 0.0}, "glide set, unreconstructed": {"r²SCAN": 0.009, "HSE06": -0.006, "dielectric-dependent r²SCAN hybrid": 0.0}}, "agreement": "Another form is lower, by over 0.005 eV/Å, in HSE06.", "caution": "Some of these results are doubtful; see the notes after them.", "notes_on_the_results": {"caution": ["The forms' two cores ended from 20 to 23 Å apart along x. The elastic term makes up for that only roughly: one 60° core of Si differed by 0.06 eV/Å (18%) between 17 and 21 Å."]}}, "Kohn_Sham_levels": {"about": "In eV above the perfect crystal's valence edge, as the potential at the atoms farthest from the cores places it, and at the mesh's k-points. They include the shifts from the array's strain and its fault. Where has_gap is false, bands overlap or are partly filled. bands has up to four filled and four empty ones that reach into the gap (in a magnetic cell each is one spin's), each as its lowest and highest level, its filling, and at its end nearest mid-gap its shares within 2.3 bonds of the Te core and the Zn core (where an even spread gives 0.12).", "r²SCAN": {"crystal's_gap": 1.8, "highest_filled_level": 0.7, "lowest_empty_level": 0.7, "has_gap": false, "sum_of_the_moments'_sizes_muB": 1.49}, "HSE06": {"crystal's_gap": 2.24, "highest_filled_level": 0.83, "lowest_empty_level": 0.83, "has_gap": false, "sum_of_the_moments'_sizes_muB": 1.36, "bands": [[0.11, 0.54, 1.0, 0.95, 0.0], [0.23, 0.26, 1.0, 0.0, 0.85], [0.28, 0.77, 1.0, 0.95, 0.0], [0.54, 0.83, 0.75, 0.91, 0.0], [0.77, 1.08, 0.25, 0.95, 0.0], [1.21, 1.32, 0.0, 0.0, 0.85], [2.17, 2.56, 0.0, 0.08, 0.25], [2.18, 2.59, 0.0, 0.08, 0.26]]}, "dielectric-dependent r²SCAN hybrid": {"crystal's_gap": 2.5, "highest_filled_level": 0.83, "lowest_empty_level": 1.11, "has_gap": true, "sum_of_the_moments'_sizes_muB": 1.88}}, "structure_in_r²SCAN": {"about": "z is along the line, and y normal to {111}. The atoms nearest to a core are given as element, x, y and z in Å from its middle, and Löwdin charge in e (less the cell's mean). Atoms count as bonded within 1.2 times the crystal's bond, and like ones that share no unlike neighbour within 1.22 times their covalent radii's sum and 1.4 bonds (1.5 if both lack a neighbour). A core is named after the element of most of its oddly bonded atoms.", "cell_ang": [[21.14, -21.26, 0.04], [23.7, 21.26, 0.05], [0.0, 0.0, 8.65]], "Te core": {"period_ang": 4.32, "in_8.65_ang_of_line": {"rings_of_3_4_5_or_7_atoms": {}, "atoms_without_their_four_usual_neighbours": {"Te bonded to 3 Zn": 4}}, "shortest_and_longest_bonds_ang": {"Zn–Te": [2.58, 2.74]}, "least_and_greatest_bond_angle_deg": [98, 120], "least_and_greatest_Voronoi_volume_percent_over_the_crystal's": [-3.6, 7.9], "electron's_potential_energy_around_it_over_the_far_atoms'_eV": 0.2, "atoms": ["Te -1.17 -0.20 8.64 -0.93", "Te -1.17 -0.20 4.32 -0.93", "Te 1.81 -0.22 6.49 -0.93", "Te 1.82 -0.22 2.16 -0.93", "Zn -2.28 0.69 6.48 1.04", "Zn -2.28 0.69 2.16 1.04", "Zn 2.91 0.68 4.32 1.05", "Zn 2.91 0.68 8.65 1.05", "Zn -1.49 -2.77 8.64 1.05", "Zn -1.49 -2.77 4.32 1.05", "Zn 2.09 -2.79 6.49 1.05", "Zn 2.09 -2.79 2.16 1.05", "Te -0.35 -3.76 6.48 -1.06", "Te -1.70 3.36 2.15 -1.04", "Te -1.70 3.37 6.48 -1.04", "Te -0.35 -3.76 2.16 -1.06", "Te 2.30 3.34 4.32 -1.04", "Te 2.30 3.34 8.64 -1.04", "Zn 0.93 4.13 2.16 1.03", "Zn 0.93 4.13 6.48 1.03", "Te -4.85 -0.08 2.15 -1.03", "Te -4.85 -0.08 6.48 -1.03", "Te 3.29 -3.73 0.00 -1.05", "Te 3.29 -3.73 4.33 -1.05"]}, "Zn core": {"period_ang": 8.65, "in_8.65_ang_of_line": {"rings_of_3_4_5_or_7_atoms": {"5": 2, "7": 4}, "atoms_without_their_four_usual_neighbours": {"Zn bonded to 3 Te": 2, "Zn bonded to 3 Te and 1 Zn": 2}}, "shortest_and_longest_bonds_ang": {"Zn–Te": [2.55, 2.76], "Zn–Zn": [2.62, 2.62]}, "least_and_greatest_bond_angle_deg": [84, 139], "least_and_greatest_Voronoi_volume_percent_over_the_crystal's": [-5.5, 16.1], "electron's_potential_energy_around_it_over_the_far_atoms'_eV": -0.19, "atoms": ["Zn 0.54 0.24 6.32 1.00", "Te -0.11 -0.98 8.50 -1.02", "Zn 1.39 0.28 1.63 0.84", "Te 1.12 -0.90 4.11 -1.07", "Zn -2.60 0.07 8.64 1.05", "Te 0.56 2.74 2.13 -1.06", "Te 0.54 2.79 6.50 -1.06", "Zn -3.19 0.23 4.31 1.01", "Zn 0.70 -3.57 4.31 1.04", "Zn 3.67 0.18 0.37 0.87", "Zn -0.60 3.64 4.30 1.06", "Zn 0.45 -3.67 8.62 1.04", "Zn 3.71 -0.05 4.47 1.03", "Zn -0.65 3.69 0.02 1.06", "Te -3.74 -0.97 2.12 -1.05", "Te -3.76 -0.96 6.51 -1.05", "Te -3.05 2.67 0.00 -1.05", "Te -3.09 2.78 4.32 -1.05", "Zn 3.05 3.63 6.51 1.05", "Zn 3.00 3.70 2.22 1.05", "Te -1.91 -4.37 4.33 -1.04", "Te 4.69 -0.90 6.75 -1.05", "Te 1.89 -4.42 2.10 -1.04", "Te 1.88 -4.43 6.52 -1.04", "Te 4.10 2.60 4.35 -1.06", "Zn -3.35 -3.66 6.46 1.04", "Zn -3.35 -3.66 2.21 1.04", "Te -2.07 -4.51 0.01 -1.04", "Te 4.16 2.75 0.07 -1.06"]}}, "notes_on_the_results": {"doubts": ["In r²SCAN this cell has little or no gap, so its energy and structure may depend on the few k-points along the line, and a hybrid's gap or moments there can be false.", "A core is split or spread over 7 Å, so its parts lie nearer to the other dislocation than its middle does, and its energy depends on this cell more than a compact one's."]}, "run_times": ["r²SCAN relaxations of a clean dipole's atoms and cell, in the DFT code, 2 runs (288 atoms): 51 to 322 s each on one H200.", "r²SCAN single point of a clean dipole, with a search for lower electronic states, in the DFT code (288 atoms): 94 s on one H200.", "HSE06 single point of a clean dipole, with a search for lower electronic states, in the DFT code (288 atoms): 155 s on one H200.", "dielectric-dependent r²SCAN hybrid single point of a clean dipole, with a search for lower electronic states, in the DFT code (288 atoms): 104 s on one H200.", "r²SCAN relaxations of the stacking fault alone, in the DFT code (12 atoms): 90 s on 8 vCPUs (AMD EPYC).", "a search for other forms of the cores, with the learned potential PET-MAD, 2 runs (288 atoms): 410 to 431 s each on 16 vCPUs (AMD EPYC).", "r²SCAN single point of the perfect supercell, with a search for lower electronic states, in the DFT code (288 atoms): 27 s on one H200.", "HSE06 single point of the perfect supercell, with a search for lower electronic states, in the DFT code (288 atoms): 41 s on one H200.", "dielectric-dependent r²SCAN hybrid single point of the perfect supercell, with a search for lower electronic states, in the DFT code (288 atoms): 61 s on one H200.", "r²SCAN relaxations of a clean dipole's atoms and cell, in the DFT code (288 atoms): 48 s on one H100."]}